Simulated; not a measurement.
{"material": "amorphous Si₅₁La₃₉Ti₁₀ oxide", "family": "silicate, aluminate and oxynitride glasses", "design": {"Al": 0, "Mg": 0, "Sr": 0, "La": 39, "Y": 0, "Sc": 0, "Ta": 0, "Ti": 10, "nitrogen": 0}, "nominal_atomic_percent": {"Si": 18.18, "La": 13.9, "Ti": 3.56, "O": 64.35}, "method": "One small cell of this glass, which a learned potential quenched from the melt. r²SCAN in the DFT code relaxed the atoms without spin, in a cell whose volume the potential had set, and HSE06 was run on the result. A gap lies between a cell's highest filled and lowest empty levels at Γ, so tail and defect states count. The formation energy is from the elements' crystals and O₂ and N₂ molecules, with no correction. The quench is many orders of magnitude faster than any real melt's, and the glass has no hydrogen or pores, so a deposited film may be denser or lighter. This composition may crystallise or unmix when it is really melted.", "check_against_measurements": "None of these values has been checked against measurements.", "atoms_in_the_cell": {"La": 12, "O": 54, "Si": 15, "Ti": 3}, "shows_crystalline_order": false, "formation_energy_ev_per_atom": -3.283, "r2scan_gap_ev": 3.61, "hse06_gap_ev": 4.941, "relaxation": {"converged": true, "steps": 9, "energy_change_ev": -0.197, "largest_force_left_ev_per_angstrom": 0.056}, "structure_from_the_learned_potential": {"cubic_cell_side_angstrom": 10.718, "positions_angstrom": {"La": [[3.687, 10.462, 8.557], [3.556, 10.703, 4.619], [0.654, 2.943, 3.427], [9.421, 6.925, 8.636], [2.264, 7.263, 6.305], [7.265, 9.932, 10.562], [6.968, 5.425, 0.23], [4.285, 8.406, 1.431], [9.019, 7.874, 4.531], [8.82, 2.756, 9.105], [5.312, 4.326, 7.37], [1.679, 3.257, 8.053]], "O": [[3.566, 10.594, 0.259], [2.95, 5.191, 7.57], [2.059, 9.538, 6.189], [5.198, 6.148, 1.75], [6.793, 3.631, 5.742], [9.953, 9.568, 6.27], [0.027, 7.964, 10.628], [9.678, 4.482, 7.501], [0.932, 0.279, 0.764], [0.494, 4.222, 1.606], [9.699, 5.155, 10.236], [0.268, 2.969, 9.917], [5.993, 9.118, 7.253], [10.039, 0.947, 7.615], [4.023, 3.939, 2.76], [7.676, 0.348, 6.828], [6.176, 10.433, 4.7], [5.31, 6.573, 6.601], [9.799, 1.54, 2.041], [8.836, 5.119, 4.95], [6.458, 3.481, 9.356], [1.129, 1.008, 4.782], [4.157, 8.314, 4.846], [2.624, 7.613, 10.615], [4.535, 5.863, 4.345], [9.125, 0.841, 10.371], [4.964, 2.702, 0.709], [8.718, 9.337, 8.6], [1.791, 4.949, 10.063], [6.637, 4.63, 3.272], [2.618, 1.875, 1.825], [4.909, 0.662, 6.632], [8.436, 9.838, 3.714], [3.674, 7.781, 8.17], [4.783, 5.785, 9.493], [8.565, 2.986, 3.643], [4.027, 2.655, 8.873], [4.713, 1.418, 3.19], [9.431, 9.687, 1.267], [6.765, 7.401, 4.518], [7.993, 3.267, 0.96], [7.264, 1.046, 2.362], [2.649, 9.934, 2.531], [10.506, 6.611, 6.172], [5.906, 0.9, 9.625], [1.195, 7.152, 8.53], [0.643, 4.141, 5.492], [5.533, 8.497, 9.995], [7.13, 6.465, 8.645], [9.971, 7.397, 2.509], [2.098, 1.182, 7.342], [6.222, 9.499, 2.125], [8.26, 7.534, 0.377], [1.558, 9.695, 9.132]], "Si": [[6.223, 10.481, 6.367], [5.295, 7.173, 5.076], [2.442, 0.283, 1.318], [4.169, 2.442, 2.11], [5.304, 2.381, 9.854], [7.015, 10.376, 3.256], [1.378, 8.255, 9.749], [10.112, 5.019, 6.034], [5.092, 5.145, 3.015], [0.369, 4.408, 0.023], [9.623, 8.047, 1.108], [9.06, 10.358, 7.392], [8.299, 2.278, 2.171], [10.073, 0.412, 0.862], [7.63, 4.078, 4.467]], "Ti": [[3.042, 6.162, 9.246], [5.602, 7.572, 8.357], [0.837, 0.205, 6.389]]}}, "structure_relaxed_by_dft": {"cubic_cell_side_angstrom": 10.718, "positions_angstrom": {"La": [[3.625, 10.505, 8.554], [3.597, 10.686, 4.595], [0.694, 2.916, 3.36], [9.421, 6.928, 8.595], [2.319, 7.26, 6.312], [7.273, 9.962, 10.56], [7.033, 5.403, 0.253], [4.279, 8.37, 1.398], [9.026, 7.857, 4.504], [8.814, 2.692, 8.991], [5.335, 4.409, 7.428], [1.636, 3.288, 8.07]], "O": [[3.578, 10.641, 0.224], [2.938, 5.203, 7.591], [2.089, 9.553, 6.233], [5.289, 6.109, 1.786], [6.875, 3.617, 5.874], [9.985, 9.572, 6.247], [10.712, 7.942, 10.589], [9.842, 4.407, 7.456], [0.936, 0.305, 0.787], [0.432, 4.259, 1.6], [9.61, 5.151, 10.223], [0.21, 2.977, 9.917], [6.005, 9.103, 7.25], [10.029, 0.957, 7.589], [4.03, 3.945, 2.755], [7.679, 0.326, 6.807], [6.17, 10.383, 4.704], [5.222, 6.613, 6.612], [9.784, 1.527, 2.061], [8.858, 5.098, 4.967], [6.476, 3.512, 9.376], [1.197, 0.996, 4.803], [4.145, 8.303, 4.818], [2.58, 7.629, 10.617], [4.532, 5.855, 4.358], [9.126, 0.874, 10.367], [4.984, 2.689, 0.713], [8.705, 9.329, 8.56], [1.692, 4.995, 10.04], [6.635, 4.571, 3.381], [2.634, 1.891, 1.822], [4.9, 0.629, 6.626], [8.446, 9.826, 3.71], [3.652, 7.805, 8.212], [4.726, 5.83, 9.542], [8.554, 2.919, 3.72], [4.046, 2.662, 8.885], [4.724, 1.461, 3.217], [9.425, 9.692, 1.218], [6.768, 7.402, 4.573], [7.975, 3.273, 1.052], [7.245, 1.016, 2.373], [2.695, 9.93, 2.491], [10.547, 6.589, 6.148], [5.968, 0.94, 9.603], [1.168, 7.198, 8.501], [0.687, 4.156, 5.354], [5.526, 8.514, 9.991], [7.064, 6.424, 8.586], [9.949, 7.375, 2.46], [2.047, 1.199, 7.377], [6.191, 9.474, 2.151], [8.237, 7.565, 0.335], [1.51, 9.731, 9.167]], "Si": [[6.224, 10.477, 6.364], [5.288, 7.175, 5.078], [2.466, 0.298, 1.308], [4.192, 2.447, 2.112], [5.326, 2.394, 9.857], [7.016, 10.338, 3.265], [1.354, 8.277, 9.737], [10.182, 5.003, 5.983], [5.121, 5.121, 3.05], [0.289, 4.413, 0.016], [9.606, 8.05, 1.078], [9.077, 10.35, 7.357], [8.278, 2.25, 2.23], [10.073, 0.428, 0.863], [7.655, 4.033, 4.555]], "Ti": [[2.998, 6.174, 9.253], [5.586, 7.615, 8.368], [0.86, 0.188, 6.376]]}}, "run_times": ["a learned potential's quench at 7 K/ps in LAMMPS, 4 melts to a run, 4 runs (401 to 404 atoms): 3,723 to 3,997 s each on 4 vCPUs (AMD EPYC).", "a learned potential's quench of 6 small cells in LAMMPS (84 atoms): 286 s on 4 vCPUs (AMD EPYC).", "r²SCAN relaxation, 6 runs (79 to 84 atoms): 64 to 125 s each on 16 vCPUs (AMD EPYC).", "r²SCAN single point, 6 runs (79 to 84 atoms): 11 to 18 s each on 16 vCPUs (AMD EPYC, Intel Xeon).", "HSE06 single point, 6 runs (79 to 84 atoms): 21 to 38 s each on 16 vCPUs (AMD EPYC, Intel Xeon)."]}